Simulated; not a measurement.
{"material": "amorphous Al₃₇Mg₃₀Ta₂₁Si₁₂ oxide", "family": "silicate, aluminate and oxynitride glasses", "design": {"Al": 37, "Mg": 30, "Sr": 0, "La": 0, "Y": 0, "Sc": 0, "Ta": 21, "Ti": 0, "nitrogen": 0}, "nominal_atomic_percent": {"Al": 14.12, "Mg": 11.45, "Ta": 8.02, "Si": 4.58, "O": 61.83}, "method": "One small cell of this glass, which a learned potential quenched from the melt. r²SCAN in the DFT code relaxed the atoms without spin, in a cell whose volume the potential had set, and HSE06 was run on the result. A gap lies between a cell's highest filled and lowest empty levels at Γ, so tail and defect states count. The formation energy is from the elements' crystals and O₂ and N₂ molecules, with no correction. The quench is many orders of magnitude faster than any real melt's, and the glass has no hydrogen or pores, so a deposited film may be denser or lighter. This composition may crystallise or unmix when it is really melted.", "check_against_measurements": "None of these values has been checked against measurements.", "atoms_in_the_cell": {"Al": 12, "Mg": 9, "O": 50, "Si": 4, "Ta": 6}, "shows_crystalline_order": false, "formation_energy_ev_per_atom": -3.001, "r2scan_gap_ev": 4.027, "hse06_gap_ev": 5.212, "relaxation": {"converged": true, "steps": 15, "energy_change_ev": -0.213, "largest_force_left_ev_per_angstrom": 0.057}, "structure_from_the_learned_potential": {"cubic_cell_side_angstrom": 10.04, "positions_angstrom": {"Al": [[6.038, 1.215, 1.458], [3.531, 6.373, 3.697], [8.175, 5.608, 0.318], [3.361, 7.966, 8.722], [1.342, 4.059, 3.888], [1.4, 1.151, 3.865], [8.721, 8.308, 8.442], [1.201, 9.299, 6.682], [4.124, 2.058, 9.496], [5.181, 4.489, 1.408], [3.353, 4.54, 8.755], [5.96, 3.372, 7.223]], "Mg": [[2.534, 2.19, 6.726], [5.364, 7.964, 5.99], [5.624, 4.915, 4.667], [1.239, 0.203, 9.279], [8.622, 6.45, 3.467], [0.474, 2.926, 8.84], [1.998, 2.085, 1.265], [9.61, 1.725, 6.007], [1.336, 8.309, 4.026]], "O": [[0.11, 1.44, 2.768], [1.51, 2.603, 4.864], [8.595, 3.295, 2.041], [6.606, 5.249, 0.832], [2.534, 4.147, 7.136], [8.219, 0.232, 5.297], [7.063, 4.744, 6.976], [8.326, 6.627, 8.805], [3.402, 8.143, 3.37], [3.702, 5.069, 0.494], [6.823, 1.813, 7.196], [4.88, 3.665, 8.55], [1.273, 5.69, 0.096], [4.948, 2.716, 1.144], [9.576, 3.328, 7.136], [1.962, 7.765, 5.843], [2.902, 8.005, 0.409], [7.311, 4.985, 3.715], [2.049, 8.878, 8.127], [9.024, 4.333, 9.414], [7.377, 9.367, 8.344], [2.265, 5.333, 4.622], [1.126, 10.014, 5.062], [5.163, 9.681, 1.73], [9.501, 8.65, 6.853], [9.175, 6.593, 1.5], [2.465, 3.087, 9.502], [4.031, 1.346, 7.757], [5.628, 0.986, 9.658], [1.868, 3.811, 2.183], [6.123, 1.483, 3.295], [9.425, 7.995, 4.259], [9.764, 4.698, 3.905], [4.836, 8.513, 7.94], [2.767, 0.898, 2.838], [5.468, 3.092, 5.509], [9.98, 8.62, 9.667], [7.259, 7.7, 5.618], [0.328, 5.887, 6.889], [5.55, 10.031, 5.834], [3.233, 6.291, 8.126], [0.164, 1.719, 0.296], [4.574, 5.154, 2.956], [7.79, 0.968, 1.275], [4.382, 6.388, 5.348], [0.945, 1.068, 7.442], [2.032, 6.321, 2.357], [8.229, 2.65, 4.712], [1.156, 8.834, 2.119], [2.933, 0.667, 0.275]], "Si": [[8.415, 3.81, 3.586], [2.269, 5.124, 1.273], [8.531, 8.655, 5.455], [9.121, 1.78, 1.56]], "Ta": [[3.38, 9.379, 1.839], [2.195, 5.981, 6.448], [0.783, 7.464, 0.9], [6.55, 1.456, 5.043], [5.774, 0.221, 7.94], [8.826, 4.976, 7.616]]}}, "structure_relaxed_by_dft": {"cubic_cell_side_angstrom": 10.04, "positions_angstrom": {"Al": [[6.075, 1.205, 1.386], [3.565, 6.369, 3.679], [8.049, 5.777, 0.31], [3.367, 7.996, 8.687], [1.383, 4.044, 3.867], [1.378, 1.146, 3.904], [8.74, 8.363, 8.421], [1.22, 9.32, 6.657], [4.136, 2.048, 9.447], [5.158, 4.494, 1.389], [3.41, 4.545, 8.711], [5.989, 3.32, 7.189]], "Mg": [[2.39, 2.192, 6.719], [5.386, 7.94, 5.979], [5.611, 4.861, 4.64], [1.242, 0.324, 9.211], [8.635, 6.41, 3.465], [0.483, 3.377, 9.252], [2.101, 2.073, 1.282], [9.109, 1.679, 6.551], [1.372, 8.253, 4.042]], "O": [[0.03, 1.333, 2.855], [1.682, 2.615, 4.804], [8.534, 3.214, 2.132], [6.517, 5.39, 0.866], [2.606, 4.144, 7.102], [8.198, 0.175, 5.302], [7.106, 4.685, 6.914], [8.282, 6.702, 8.773], [3.412, 8.121, 3.323], [3.695, 5.09, 0.465], [6.944, 1.805, 7.168], [4.941, 3.664, 8.538], [1.201, 5.555, 0.07], [4.959, 2.716, 1.112], [9.637, 3.379, 7.422], [1.993, 7.74, 5.909], [2.862, 8.006, 0.376], [7.333, 4.949, 3.759], [2.123, 8.995, 8.098], [8.828, 4.439, 9.479], [7.414, 9.434, 8.284], [2.25, 5.382, 4.57], [1.311, 9.928, 5.019], [5.141, 9.686, 1.676], [9.533, 8.604, 6.831], [9.131, 6.658, 1.483], [2.511, 3.086, 9.476], [4.056, 1.361, 7.706], [5.635, 0.975, 9.607], [1.893, 3.803, 2.153], [6.186, 1.442, 3.227], [9.455, 7.941, 4.278], [9.786, 4.645, 3.911], [4.869, 8.519, 7.922], [2.721, 0.865, 2.793], [5.486, 3.038, 5.482], [10.035, 8.636, 9.626], [7.273, 7.656, 5.625], [0.337, 5.86, 6.875], [5.558, 10.021, 5.801], [3.214, 6.307, 8.112], [0.214, 1.83, 0.387], [4.564, 5.117, 2.951], [7.825, 0.929, 1.185], [4.412, 6.363, 5.321], [0.81, 0.988, 7.351], [2.013, 6.329, 2.281], [8.216, 2.643, 4.829], [1.1, 8.773, 2.119], [2.961, 0.66, 0.241]], "Si": [[8.423, 3.761, 3.665], [2.26, 5.115, 1.237], [8.545, 8.609, 5.45], [9.12, 1.743, 1.616]], "Ta": [[3.375, 9.376, 1.807], [2.194, 5.95, 6.423], [0.77, 7.474, 0.889], [6.552, 1.418, 4.981], [5.765, 0.22, 7.885], [8.79, 5.019, 7.636]]}}, "run_times": ["a learned potential's quench at 7 K/ps in LAMMPS, 4 melts to a run, 4 runs (398 to 399 atoms): 2,911 to 4,541 s each on 4 vCPUs (AMD EPYC, Intel Xeon).", "a learned potential's quench of 6 small cells in LAMMPS (81 atoms): 286 s on 4 vCPUs (AMD EPYC).", "r²SCAN relaxation, 6 runs (79 to 82 atoms): 32 to 141 s each on 16 vCPUs (AMD EPYC, Intel Xeon).", "r²SCAN single point, 6 runs (79 to 82 atoms): 5 to 8 s each on 16 vCPUs (AMD EPYC, Intel Xeon).", "HSE06 single point, 6 runs (79 to 82 atoms): 13 to 29 s each on 16 vCPUs (AMD EPYC, Intel Xeon)."]}